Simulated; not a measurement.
{"reaction": "WBr4Cl + HCl → WBr3Cl2 + HBr", "what": "Protolysis in the gas: the Cl of HCl takes the place of Br on W, and that leaves with its H.", "about": "One reaction of two uncharged molecules in the gas. The first is a precursor for atomic layer or chemical vapour deposition, a fragment of one or the product of its earlier exchanges, and the other a co-reactant, etchant, by-product or radical that it may meet. Such reactions run where doses overlap, and are only analogues of those on a surface. The reaction was listed by rule, so the same pair may react faster in another way, and its molecules may never have been made. Each is taken as a monomer, though some, such as BH3 and many of Al's, dimerise. Formulas show which atoms are joined, and no multiple bonds.", "method": {"program": "PySCF 2.15.1, in Gaussian basis sets with density fitting. Elements beyond Kr have scalar-relativistic core potentials, and lighter ones no relativity.", "search": "The learned potential OrbMol-v2 searched each molecule's shapes, conformers and spins. It sought the path from random guesses with the bonds half made, and by drawing the free molecules together, and followed each saddle down on both sides. Isomers of one complex are taken to interconvert freely.", "structures": "The lowest few forms of each molecule and the lowest path's saddles were relaxed in ωB97X-D3(BJ), in def2-TZVP with def2-SVP on C and H. So were that path's intermediates, and the reactants' complex and the deepest one where the potential binds them by over 34 kJ/mol, in one whole spin. That functional also gave the harmonic vibrations (by finite differences), the dipoles, the Mayer bond orders and the Hirshfeld charges, whose free atoms are spherical, spin-restricted Hartree–Fock ones.", "energies": "Single points on those structures in def2-TZVPD, with no counterpoise correction. ωB97M-V is the main method, and each molecule has the spin that is lowest in it. Open shells are unrestricted, and so is a singlet saddle, pair's complex or molecule with a partly filled d shell, where ωB97X-D3(BJ) finds that lower. Those states were tested for stability only in that functional, from which the others start. The d⁰ molecules of Cr, Ru and Os were tested too, unless a doubt says otherwise, but are taken as open shells only where all four functionals prefer that by 8 kJ/mol or more, since exact exchange favours it. Other singlet molecules are restricted and untested. r²SCAN has no exact exchange, and usually puts barriers too low. Spin–orbit coupling is left out, but for the levels of free O, OH and halogen atoms, which are from separate first-order PBE0 runs in our DFT code.", "CCSD(T)": "On restricted Hartree–Fock orbitals with a frozen core, in def2-TZVPP, plus MP2's change on going to def2-QZVPP. It isn't extrapolated to a complete basis. Transition metals' outer s and p shells, and the d shells of Ga to Br and In to I, are correlated in these valence bases with no counterpoise correction, which overbinds their saddles and complexes (by up to 26 kJ/mol, or 39%, in a few tests in MP2).", "thermal_terms": "Ideal gases at 1 bar, of rigid rotors with unscaled harmonic vibrations, each in one conformer. The entropy of modes under about 100 cm⁻¹ is damped by Grimme's formula. All the methods share these terms."}, "known_errors": ["Against measurements on small molecules, ωB97M-V missed three of our five marks. Its reaction enthalpies are off by 7 kJ/mol on average (8%) in 27 cases with no transition metal, which passed, and by 20 (24%) in 14 with one, which missed. Its 16 rates of abstraction are off threefold on average, which passed. Its 12 other rates are off twentyfold, and their changes between like cases by 106%, which missed. The worst are its only two of transition metals: Ti(NMe2)4 with NH3 is ten million times too slow, for no known reason, and Fe(CO)4 with H2, which changes spin, 20,000 times too fast. Its 20 activation energies are off by 7 kJ/mol (42%), which missed. In that order CCSD(T), which lacks that Ti case, is off by 6%, 16%, elevenfold, eightfold and 21%. Four more cases have no calculated rate. Nearly all the rates are of silanes and germanes, and none is of Mo, W, Ru, Rh or Ir, nor of an exchange between centres, a silylation, an addition to an oxo or a transfer of O.", "In 47 random cases with a rate, most of them small, a separate search from other random starts gave one over ten times higher in 1 (2%), by 300,000 times, and over ten times lower in 2.", "DFT refines only the potential's lowest saddle for a stage, unless that fails. "], "molecules": {"WBr4Cl": {"spin": "doublet", "reacting_bonds": ["W–Br 2.38 Å, order 1.21"], "charges_e": ["W +0.41"], "dipole_D": 0.7, "symmetry_number": 2}, "HCl": {"spin": "singlet", "reacting_bonds": ["H–Cl 1.28 Å, order 0.99"], "dipole_D": 1.26, "symmetry_number": 1}, "WBr3Cl2": {"spin": "doublet", "reacting_bonds": ["W–Cl 2.30 Å, order 1.12"], "charges_e": ["W +0.44"], "dipole_D": 0.65, "symmetry_number": 1}, "HBr": {"spin": "singlet", "reacting_bonds": ["H–Br 1.42 Å, order 0.99"], "dipole_D": 0.95, "symmetry_number": 1}}, "reaction_enthalpy_at_298_K_kJ_mol": {"ωB97M-V": 1.1, "PW6B95-D3(BJ)": 4.4, "PBE0-D3(BJ)": 4.2, "r²SCAN-D4": 1.1, "CCSD(T)": 5.9, "range": "4.8 kJ/mol, of values near zero", "signs": "too near zero to tell"}, "of_which_zero_point_kJ_mol": -0.6, "reaction_entropy_at_298_K_J_mol_K": 8.1, "ωB97M-V_reaction_free_energy_at_1_bar_kJ_mol": {"100 °C": -2.0, "200 °C": -3.0, "300 °C": -4.0, "400 °C": -5.1}, "paths": [{"whole_spin": "doublet", "tries": 64, "path": "The lowest found, which DFT didn't confirm whole, so it has no rate. A lower one may exist.", "stages": [{"no_way_in": "The potential has a fall into the products' complex, but in ωB97X-D3(BJ) that starts 202 kJ/mol above the free reactants in their lowest states, so it says nothing of their barrier."}]}], "doubts": ["An open 5d shell has strong spin–orbit coupling, which is left out, and can move these energies by tens of kJ/mol."], "run_times": ["search over shapes, conformers and spins, with the learned potential OrbMol-v2, 4 runs (2 to 6 atoms): 10 to 19 s each on 4 vCPUs (AMD EPYC, Intel Xeon).", "ωB97X-D3(BJ) relaxations and vibrations, and single points in four functionals, in PySCF, 2 runs (6 atoms): 4,970 to 8,581 s each on 16 vCPUs (AMD EPYC).", "ωB97X-D3(BJ) relaxations and vibrations, and single points in four functionals, in PySCF, 2 runs (2 atoms): 8 to 10 s each on 4 vCPUs (AMD EPYC).", "search for a reaction's path, with the learned potential OrbMol-v2 (8 atoms): 109 s on 16 vCPUs (Intel Xeon).", "ωB97X-D3(BJ) single points along a path, in PySCF (8 atoms): 2,062 s on 16 vCPUs (AMD EPYC).", "CCSD(T) in a triple-zeta basis, and MP2 in that and a quadruple-zeta one, in PySCF, 2 runs (6 atoms): 6,311 to 7,500 s each on 32 vCPUs (AMD EPYC).", "CCSD(T) in a triple-zeta basis, and MP2 in that and a quadruple-zeta one, in PySCF, 2 runs (2 atoms): 4 to 6 s each on 4 vCPUs (AMD EPYC)."]}